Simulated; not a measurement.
{"film": "amorphous In–Zn oxide (In:Zn = 1:1)", "defect": "one H in an oxygen vacancy", "series": "Single H atoms in oxygen vacancies in amorphous In–Zn oxide (In:Zn = 1:1), from site to site", "method": "Plane-wave PAW DFT in our DFT code, at the one k-point (¼, ¼, ¼) and at the film's own fixed lattice. r²SCAN found the structures, with the middle of a smooth cutoff at 330 eV in the searches and then at 540 eV. HSE06, DD-PBE0 and HISS are single points at those structures, at 510 eV. DD-PBE0 has 1/ε∞ = 0.248 of exact exchange, by the film's calculated ε∞, and HISS is a double range-separated hybrid. An even number of electrons was relaxed without spin, and then tested for a lower magnetic state in r²SCAN, but in the hybrids only at saddles with a narrow gap. \"HSE06, relaxed\" is no single point, but has each structure converged again in HSE06. At each charge DFT relaxed starting structures about the site, and for a full shell that stayed there a learned potential proposed more. The lowest form at the site was taken, which needn't be the lowest in the cell. Where hops were searched, it then settled, step by step, into any lower minimum that it reaches with its electrons kept, either over less than 0.2 eV or, if that minimum is no hop away, by a way no higher than its lowest hop. Values are for the settled form unless they say otherwise. Only forms with the H on metal were searched, and a hydroxyl beside trapped electrons may lie lower. Further electrons count as the defect's if a metal within 4.2 Å of the H has a good share of them, so their trap may be a new bond beside it. Some starts at −1 moved metals or an O by 1 to 3 Å to make room for one, and how fast such a form arises is unknown. The learned potential followed up only the first round of those starts, and only where that gave a new or lower form. A hop moves an O or H by over 1.5 Å to another site, or changes what an H is bonded to. It keeps any trapped electrons at every minimum and saddle on its way, and in r²SCAN has a barrier back of at least 0.15 eV. Its barrier is r²SCAN's highest saddle over the start, with no zero-point energy or correction for images. Where it has several, those within 0.1 eV of that one were tested too, and some lower ones, as where its prefactor is large. Its rate adds the waiting time over any of them that lengthens the wait by a quarter or more in some method. An untested one may still be the slowest. A rate is along that one way, and counts no time in any minimum but the start. A hop's end may fall further. A single hop may be undone, so these aren't the activation energies of diffusion. Climbing-image nudged elastic bands (NEBs) ran towards the likeliest neighbouring minima. A saddle was sought at each hump, and any that converged was relaxed down both sides, until saddles, or NEBs with no hump, joined the two ends, or a few rounds had run. The lowest hops found are given, with each sort of end in turn. Rates are from harmonic transition-state theory with quantum modes and no thermal expansion, times Skodje and Truhlar's tunnelling factor for a parabolic barrier. A prefactor is one saddle's rate divided by exp(−barrier/kT), so it includes the zero-point energy, which the barrier leaves out. Every method's rate has r²SCAN's prefactor, in which any other mode within 15 cm⁻¹ of zero counts as 15. The modes are the whole cell's, at the lower cutoff. Structures and charges are r²SCAN's. In, Ga and Zn count as bonded to O within 2.65, 2.35 and 2.5 Å, and to H within 2.45, 2.2 and 2.25. A bond to O is broken or made if it passes that by 0.15 Å on both sides. Coordinates are in Å from the O, the vacant site, the H or the middle of two H.", "film's_making": "The film is modelled by 7 cubic, periodic and stoichiometric cells of 162 atoms, with no surface and no hydrogen of their own. A learned potential cooled each from a melt, at 10 K/ps from 1,900 to 700 K, at no pressure. 5 more of this film's cells were dropped for beginning to crystallise. r²SCAN relaxed the cells to zero pressure, though a cube keeps a shear stress of about 1 GPa, and aged them: it put a vacancy (neutral, and +2) or a proton at each O, or a hydride beside each metal atom, relaxed, undid that and relaxed again, and kept any form that was over 0.04 eV lower with no O–O or metal–metal bond. A wider search can still find lower ones. A sputtered or ALD film isn't made so, and its structure may differ.", "known_errors": "At 34 sites r²SCAN's search was repeated with twice the effort and another seed. Of their 50 lowest barriers, 37 stayed within 0.05 eV. The rest moved by a median of 24%, and three several-fold, mostly as the defect began in another form. At the full cutoff and with opposite finite differences, 12 hops' r²SCAN prefactors moved by 0.08 of a decade (root mean square; 20%), but the harmonic approximation itself wasn't tested. Converged again in cells eight times as large, in r²SCAN at the lower cutoff, 61 barriers moved by 0.10 eV (root mean square; 12% of their mean), and most where the defect rearranges the film widely. Nine more had saddles whose filled level lay over r²SCAN's conduction edge or within 0.3 eV of it, and at least four of those ionised. Even with their electrons kept at the defect, the nine fell by 25% on average (17% in HSE06 at those structures), and two by over 75%. At the same structures, 31 r²SCAN barriers differed in VASP by 0.05 eV (root mean square; 6%). Against the RPA at the same structures, 36 barriers of defects with H were on average 12% lower in r²SCAN, and 7 to 8% in HSE06 and DD-PBE0, while HISS's scattered by 12%. For 24 of bare vacancies, the root mean square difference was 5% in HSE06 and DD-PBE0, 10% in r²SCAN and 14% in HISS.", "lab_check": "We found no measured barrier or rate that is known to be this defect's, so these values are unchecked. Models of films' anneals and transistors' drift that were built on like calculations have missed their tests against measurements.", "cell": {"atoms": "In36 Zn36 O90", "side_Å": 12.68, "film's_density_g/cm³": 6.32}, "site": "cell 3, site 90 (InZn3), an O that was chosen at random, apart from its cell's others", "charges": [{"charge": "+1", "start": {"vacant_O_site_in_the_perfect_film": {"its_metals_(and_how_many_O_each_has)": "Zn at 1.98 Å (4 O), Zn at 2.00 Å (4 O), In at 2.14 Å (6 O), Zn at 2.16 Å (4 O)", "Bader_charge_e": -1.27, "electron's_potential_energy_over_the_mean_at_O_eV": 0.15}, "hydrogen_is": "H on metal", "hydrogen": [{"nearest_O_Å": 2.719, "its_metals": "Zn at 1.76 Å (3 O), In at 1.97 Å (5 O)", "Bader_charge_e": -0.44}]}, "search": "36 relaxations at neighbouring places, 11 NEBs and 17 saddles", "ionising": "It can give electrons to the conduction band, as it becomes a hydroxyl. In r²SCAN the lowest such way found has its top 0.94 eV over the start. That is only an upper bound, and has no rate, since the band lies well over its true edge at this k-point.", "hops": "None with a converged saddle and its electrons trapped all the way was found within about 3 eV, which doesn't show that there is none."}], "note_on_the_runs": "A run of rough relaxations has up to four, with the time of all and the steps of the longest.", "run_times": ["rough r²SCAN relaxations of a search, in our DFT code, 9 runs (162 atoms): 386 to 577 s each on 8 vCPUs (AMD EPYC, Intel Xeon).", "rough r²SCAN bands, with their saddles and descents, in our DFT code, 11 runs (162 atoms): 157 to 2,280 s each on 8 vCPUs (AMD EPYC, Intel Xeon).", "r²SCAN saddle search and single point, in our DFT code (162 atoms): 311 s on 8 vCPUs (AMD EPYC)."]}